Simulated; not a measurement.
{"series": "On α-AlF₃(01-12) at its sixfold site, one Al atom takes one CO after another", "what_changes": "their number", "about": "These values are gathered from the members' own records, and the series may have further members that aren't given here. A pair of members is compared in the methods that have both. The methods disagree on it if two put it in opposite orders, each by more than any stated margin, and it's otherwise too close to tell if one is within that margin. Signs are counted likewise. A percentage is null where the mean size is within the margin. Agreement between methods doesn't show that they're right.", "quantities": [{"quantity": "the energy to take up the last ligand, in eV", "methods_and_checks": ["A model of a step in thermal atomic layer etching. Materials and reagents are varied systematically, so this pair needn't be a known or workable etch. Each value is the energy of its equation's right side less the left, so a large positive one is a very unfavourable step. What isn't in square brackets is a gas. Each gas is the one written molecule, though some would condense or form dimers, as those of Al and Ga do strongly. Plane-wave PAW DFT, with no zero-point terms. Learned potentials proposed the structures, r²SCAN+rVV10 converged them, and any other method is a single point on those. RPBE has no dispersion term, so can put a state that dispersion binds, as it does a large adsorbed molecule, far too high. This sort of step hasn't been checked against measurements on surfaces. With two or more ligands on the atom, one search alone can miss a far lower form. "], "members": [{"member": "1", "note": "[surface] + CO → [Al with 1 CO]. With 1 CO, 1 of the surface's own F has gone to a new site, and that state's energy includes this, on which the methods can differ much. By a learned potential, the surface with 1 CO on its Al atom is metastable by about 0.7 eV.", "r²SCAN+rVV10": -0.42, "HSE06-D3(BJ)": -0.28, "rev-vdW-DF2": -0.32, "RPBE": 0.12, "ωB97M-V": -0.27}, {"member": "2", "note": "[Al with 1 CO] + CO → [Al with 2 CO]. With 1 CO, 1 of the surface's own F has gone to a new site, and that state's energy includes this, on which the methods can differ much. With 2 CO, 3 of the surface's own F have gone to new sites, and that state's energy includes this, on which the methods can differ much. In r²SCAN+rVV10 the last CO's uptake costs energy. Only forms that hold it on this Al atom were counted, so that state may be a forced one, whose energy includes the cost of opening the site, or a lower form was missed. The bonds that tie the atom to the surface fall from 5 to 4. By a learned potential, the surface with 2 CO on its Al atom is metastable by about 3.2 eV.", "r²SCAN+rVV10": 1.78, "HSE06-D3(BJ)": 1.95, "rev-vdW-DF2": 1.76, "RPBE": 2.3, "ωB97M-V": 2.0}], "agreement": {"margin": 0.03, "all methods but RPBE": {"on_each_member's_sign": {"agree": 2, "disagree": 0}, "on_each_pair's_order": {"agree": 1, "disagree": 0}}, "all methods": {"on_each_member's_sign": {"agree": 1, "disagree": 1}, "on_each_pair's_order": {"agree": 1, "disagree": 0}}, "HSE06-D3(BJ) against r²SCAN+rVV10": {"on_each_member's_sign": {"agree": 2, "disagree": 0}, "on_each_pair's_order": {"agree": 1, "disagree": 0}, "mean_difference": 0.155, "mean_absolute_difference_as_percent_of_the_mean_size": 14.1, "mean_absolute_difference_in_changes_between_members_as_percent_of_their_mean_size": 1.4}, "rev-vdW-DF2 against r²SCAN+rVV10": {"on_each_member's_sign": {"agree": 2, "disagree": 0}, "on_each_pair's_order": {"agree": 1, "disagree": 0}, "mean_difference": 0.04, "mean_absolute_difference_as_percent_of_the_mean_size": 5.5, "mean_absolute_difference_in_changes_between_members_as_percent_of_their_mean_size": 5.5}, "ωB97M-V against r²SCAN+rVV10": {"on_each_member's_sign": {"agree": 2, "disagree": 0}, "on_each_pair's_order": {"agree": 1, "disagree": 0}, "mean_difference": 0.185, "mean_absolute_difference_as_percent_of_the_mean_size": 16.8, "mean_absolute_difference_in_changes_between_members_as_percent_of_their_mean_size": 3.2}, "RPBE against r²SCAN+rVV10": {"on_each_member's_sign": {"agree": 1, "disagree": 1}, "on_each_pair's_order": {"agree": 1, "disagree": 0}, "mean_difference": 0.53, "mean_absolute_difference_as_percent_of_the_mean_size": 48.2, "mean_absolute_difference_in_changes_between_members_as_percent_of_their_mean_size": 0.9}}}, {"quantity": "the energy for the atom to leave with its ligands, in eV", "methods_and_checks": ["A model of a step in thermal atomic layer etching. Materials and reagents are varied systematically, so this pair needn't be a known or workable etch. Each value is the energy of its equation's right side less the left, so a large positive one is a very unfavourable step. What isn't in square brackets is a gas. Each gas is the one written molecule, though some would condense or form dimers, as those of Al and Ga do strongly. Plane-wave PAW DFT, with no zero-point terms. Learned potentials proposed the structures, r²SCAN+rVV10 converged them, and any other method is a single point on those. RPBE has no dispersion term, so can put a state that dispersion binds, as it does a large adsorbed molecule, far too high. This sort of step hasn't been checked against measurements on surfaces. With two or more ligands on the atom, one search alone can miss a far lower form. "], "members": [{"member": "1", "note": "[Al with 1 CO] → [vacancy] + AlF₃(CO). With 1 CO, 1 of the surface's own F has gone to a new site, and that state's energy includes this, on which the methods can differ much. By a learned potential, the surface with 1 CO on its Al atom is metastable by about 0.7 eV. In r²SCAN+rVV10 the vacancy can heal by 0.8 eV.", "r²SCAN+rVV10": 5.43, "HSE06-D3(BJ)": 4.89, "rev-vdW-DF2": 4.49, "RPBE": 2.69, "ωB97M-V": 5.18}, {"member": "2", "note": "[Al with 2 CO] → [vacancy] + AlF₃(CO)₂. With 2 CO, 3 of the surface's own F have gone to new sites, and that state's energy includes this, on which the methods can differ much. In r²SCAN+rVV10 the last CO's uptake costs energy. Only forms that hold it on this Al atom were counted, so that state may be a forced one, whose energy includes the cost of opening the site, or a lower form was missed. The bonds that tie the atom to the surface fall from 5 to 4. By a learned potential, the surface with 2 CO on its Al atom is metastable by about 3.2 eV. In r²SCAN+rVV10 the vacancy can heal by 0.8 eV.", "r²SCAN+rVV10": 3.22, "HSE06-D3(BJ)": 2.57, "rev-vdW-DF2": 2.38, "RPBE": 0.19, "ωB97M-V": 2.83}], "agreement": {"margin": 0.03, "all methods but RPBE": {"on_each_member's_sign": {"agree": 2, "disagree": 0}, "on_each_pair's_order": {"agree": 1, "disagree": 0}}, "all methods": {"on_each_member's_sign": {"agree": 2, "disagree": 0}, "on_each_pair's_order": {"agree": 1, "disagree": 0}}, "HSE06-D3(BJ) against r²SCAN+rVV10": {"on_each_member's_sign": {"agree": 2, "disagree": 0}, "on_each_pair's_order": {"agree": 1, "disagree": 0}, "mean_difference": -0.595, "mean_absolute_difference_as_percent_of_the_mean_size": 13.8, "mean_absolute_difference_in_changes_between_members_as_percent_of_their_mean_size": 5.0}, "rev-vdW-DF2 against r²SCAN+rVV10": {"on_each_member's_sign": {"agree": 2, "disagree": 0}, "on_each_pair's_order": {"agree": 1, "disagree": 0}, "mean_difference": -0.89, "mean_absolute_difference_as_percent_of_the_mean_size": 20.6, "mean_absolute_difference_in_changes_between_members_as_percent_of_their_mean_size": 4.5}, "ωB97M-V against r²SCAN+rVV10": {"on_each_member's_sign": {"agree": 2, "disagree": 0}, "on_each_pair's_order": {"agree": 1, "disagree": 0}, "mean_difference": -0.32, "mean_absolute_difference_as_percent_of_the_mean_size": 7.4, "mean_absolute_difference_in_changes_between_members_as_percent_of_their_mean_size": 6.3}, "RPBE against r²SCAN+rVV10": {"on_each_member's_sign": {"agree": 2, "disagree": 0}, "on_each_pair's_order": {"agree": 1, "disagree": 0}, "mean_difference": -2.88, "mean_absolute_difference_as_percent_of_the_mean_size": 66.7, "mean_absolute_difference_in_changes_between_members_as_percent_of_their_mean_size": 13.1}}}, {"quantity": "the energy of the whole removal from this site, in eV", "methods_and_checks": ["A model of a step in thermal atomic layer etching. Materials and reagents are varied systematically, so this pair needn't be a known or workable etch. Each value is the energy of its equation's right side less the left, so a large positive one is a very unfavourable step. What isn't in square brackets is a gas. Each gas is the one written molecule, though some would condense or form dimers, as those of Al and Ga do strongly. Plane-wave PAW DFT, with no zero-point terms. Learned potentials proposed the structures, r²SCAN+rVV10 converged them, and any other method is a single point on those. RPBE has no dispersion term, so can put a state that dispersion binds, as it does a large adsorbed molecule, far too high. This sort of step hasn't been checked against measurements on surfaces. With two or more ligands on the atom, one search alone can miss a far lower form. "], "members": [{"member": "1", "note": "[surface] + CO → [vacancy] + AlF₃(CO). In r²SCAN+rVV10 the vacancy can heal by 0.8 eV.", "r²SCAN+rVV10": 5.02, "HSE06-D3(BJ)": 4.61, "rev-vdW-DF2": 4.17, "RPBE": 2.81, "ωB97M-V": 4.9}, {"member": "2", "note": "[surface] + 2 CO → [vacancy] + AlF₃(CO)₂. In r²SCAN+rVV10 the vacancy can heal by 0.8 eV.", "r²SCAN+rVV10": 4.59, "HSE06-D3(BJ)": 4.23, "rev-vdW-DF2": 3.83, "RPBE": 2.61, "ωB97M-V": 4.55}], "agreement": {"margin": 0.03, "all methods but RPBE": {"on_each_member's_sign": {"agree": 2, "disagree": 0}, "on_each_pair's_order": {"agree": 1, "disagree": 0}}, "all methods": {"on_each_member's_sign": {"agree": 2, "disagree": 0}, "on_each_pair's_order": {"agree": 1, "disagree": 0}}, "HSE06-D3(BJ) against r²SCAN+rVV10": {"on_each_member's_sign": {"agree": 2, "disagree": 0}, "on_each_pair's_order": {"agree": 1, "disagree": 0}, "mean_difference": -0.385, "mean_absolute_difference_as_percent_of_the_mean_size": 8.0, "mean_absolute_difference_in_changes_between_members_as_percent_of_their_mean_size": 11.6}, "rev-vdW-DF2 against r²SCAN+rVV10": {"on_each_member's_sign": {"agree": 2, "disagree": 0}, "on_each_pair's_order": {"agree": 1, "disagree": 0}, "mean_difference": -0.805, "mean_absolute_difference_as_percent_of_the_mean_size": 16.8, "mean_absolute_difference_in_changes_between_members_as_percent_of_their_mean_size": 20.9}, "ωB97M-V against r²SCAN+rVV10": {"on_each_member's_sign": {"agree": 2, "disagree": 0}, "on_each_pair's_order": {"agree": 1, "disagree": 0}, "mean_difference": -0.08, "mean_absolute_difference_as_percent_of_the_mean_size": 1.7, "mean_absolute_difference_in_changes_between_members_as_percent_of_their_mean_size": 18.6}, "RPBE against r²SCAN+rVV10": {"on_each_member's_sign": {"agree": 2, "disagree": 0}, "on_each_pair's_order": {"agree": 1, "disagree": 0}, "mean_difference": -2.09, "mean_absolute_difference_as_percent_of_the_mean_size": 43.6, "mean_absolute_difference_in_changes_between_members_as_percent_of_their_mean_size": 53.5}}}, {"quantity": "the energy of the whole removal from the bulk crystal, in eV", "methods_and_checks": ["A model of a step in thermal atomic layer etching. Materials and reagents are varied systematically, so this pair needn't be a known or workable etch. Each value is the energy of its equation's right side less the left, so a large positive one is a very unfavourable step. What isn't in square brackets is a gas. Each gas is the one written molecule, though some would condense or form dimers, as those of Al and Ga do strongly. Plane-wave PAW DFT, with no zero-point terms. Learned potentials proposed the structures, r²SCAN+rVV10 converged them, and any other method is a single point on those. RPBE has no dispersion term, so can put a state that dispersion binds, as it does a large adsorbed molecule, far too high. This sort of step hasn't been checked against measurements on surfaces. With two or more ligands on the atom, one search alone can miss a far lower form. "], "members": [{"member": "1", "note": "[Al's share of the crystal] + CO → AlF₃(CO).", "r²SCAN+rVV10": 2.69, "HSE06-D3(BJ)": 2.45, "rev-vdW-DF2": 2.19, "RPBE": 1.3, "ωB97M-V": 2.63}, {"member": "2", "note": "[Al's share of the crystal] + 2 CO → AlF₃(CO)₂.", "r²SCAN+rVV10": 2.26, "HSE06-D3(BJ)": 2.07, "rev-vdW-DF2": 1.85, "RPBE": 1.1, "ωB97M-V": 2.28}], "agreement": {"margin": 0.03, "all methods but RPBE": {"on_each_member's_sign": {"agree": 2, "disagree": 0}, "on_each_pair's_order": {"agree": 1, "disagree": 0}}, "all methods": {"on_each_member's_sign": {"agree": 2, "disagree": 0}, "on_each_pair's_order": {"agree": 1, "disagree": 0}}, "HSE06-D3(BJ) against r²SCAN+rVV10": {"on_each_member's_sign": {"agree": 2, "disagree": 0}, "on_each_pair's_order": {"agree": 1, "disagree": 0}, "mean_difference": -0.215, "mean_absolute_difference_as_percent_of_the_mean_size": 8.7, "mean_absolute_difference_in_changes_between_members_as_percent_of_their_mean_size": 11.6}, "rev-vdW-DF2 against r²SCAN+rVV10": {"on_each_member's_sign": {"agree": 2, "disagree": 0}, "on_each_pair's_order": {"agree": 1, "disagree": 0}, "mean_difference": -0.455, "mean_absolute_difference_as_percent_of_the_mean_size": 18.4, "mean_absolute_difference_in_changes_between_members_as_percent_of_their_mean_size": 20.9}, "ωB97M-V against r²SCAN+rVV10": {"on_each_member's_sign": {"agree": 2, "disagree": 0}, "on_each_pair's_order": {"agree": 1, "disagree": 0}, "mean_difference": -0.02, "mean_absolute_difference_as_percent_of_the_mean_size": 1.6, "mean_absolute_difference_in_changes_between_members_as_percent_of_their_mean_size": 18.6}, "RPBE against r²SCAN+rVV10": {"on_each_member's_sign": {"agree": 2, "disagree": 0}, "on_each_pair's_order": {"agree": 1, "disagree": 0}, "mean_difference": -1.27, "mean_absolute_difference_as_percent_of_the_mean_size": 51.5, "mean_absolute_difference_in_changes_between_members_as_percent_of_their_mean_size": 53.5}}}]}